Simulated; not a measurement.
{"material": "Fddd RuAl₂(101) on I-42d AgAlS₂(110)", "family": "junctions of semiconductors and insulators", "design": {"substrate": "AgAlS2", "film": "RuAl2", "fit": 1}, "method": "One abrupt interface between two stoichiometric slabs in vacuum, at 0 K, with the film strained to the substrate. Indices are on the axes of each space group's standard setting. Each crystal was relaxed beforehand in r²SCAN+rVV10 in VASP. The learned potential PET-MAD ranked its faces and endings, and with D3 chose the arrangement, and but for magnetic metals and some other magnets set the film's thinning and inner displacements and each slab's far face, which DFT holds as they are. r²SCAN+rVV10 in our DFT code (PAW, 480 eV, dipole correction) relaxed up to 6 Å on each side of the interface, and the same atoms of each slab alone, for up to three pairs of endings. The values are those of the pair with the highest work of separation less the cost of its two cuts, which is the potential's less what the bare slabs gain in DFT. Band edges are those of the unstrained bulk crystals in HSE06, plus any spin–orbit shift from r²SCAN in VASP, lined up by the atoms' potentials in each slab's middle, and followed to the interface along any field there.", "check_against_measurements": {"summary": "The valence offsets were compared with published measurements on 103 pairs, whatever face was measured, and the conduction offsets on 40, many of them derived from measured gaps. They were 0.91 and 0.93 eV off (root mean square). Half of the valence offsets were within 0.38 eV, but 19 missed by over 1 eV, and the worst by 3.9 eV. Sorted afterwards, those with a face that is said to be made neutral by a partly filled plane, or with a warning of a field, did no better than predicting no change, and those with a gap of over 6 eV were about 1.2 eV off. The work and the dipole are unchecked. About a fifth of the library was added after this comparison: most of its magnets, ordered alloys and semimetals, every crystal of over 24 atoms, and those with Pr, Nd or a noble gas.", "properties": {"valence offset": {"bar": "missed, with a mean error in a change of 0.92 eV, against a bar of 0.35 and 1.76 for predicting no change", "least_change_taken_as_resolved": "0.95 eV"}, "conduction offset": {"bar": "missed, with a mean error in a change of 0.70 eV, against a bar of 0.35 and 1.42 for predicting no change", "least_change_taken_as_resolved": "0.95 eV"}}}, "warnings": ["Nothing tests whether the two crystals would react, or whether this interface could be grown. Other faces, endings or oxygen contents can give very different values."], "caution": "Some of these results are doubtful; see the notes after them.", "substrate": {"formula": "AgAlS2", "space_group": "I-42d", "lattice_lengths_A": [5.707, 5.707, 10.278], "face": "(110)", "cells_in_the_ending": 1, "outer_planes_before_relaxing": "AgAlS, S at 0.4 Å, AgAlS at 2.1 Å, S at 2.4 Å", "hse06_gap_eV": 3.19, "r2scan_rvv10_gap_without_spin_orbit_coupling_eV": 2.51, "spin_orbit_coupling_included": true, "bare_ionisation_energy_eV": 6.93, "bare_electron_affinity_eV": 3.73}, "film": {"formula": "RuAl2", "space_group": "Fddd", "lattice_lengths_A": [4.699, 7.963, 8.772], "face": "(101)", "cells_in_the_ending": 1, "outer_planes_before_relaxing": "Ru₂Al₄, Ru₂Al₄ at 2.1 Å", "note": "The lattice lengths are the unstrained crystal's, and the bare levels the strained film's.", "hse06_gap_eV": 0.59, "r2scan_rvv10_gap_without_spin_orbit_coupling_eV": 0.18, "spin_orbit_coupling_included": true, "bare_ionisation_energy_eV": 4.68, "bare_electron_affinity_eV": 4.09}, "fit": "2 cells of RuAl₂(101) on 2 of AgAlS₂(110), with [010] along [1-10], in 83.0 Å² and 204 atoms; the film is strained by +3.3% and +1.4% in the plane and −1.0% along its normal", "values": {"valence_offset_eV": 2.25, "conduction_offset_eV": -0.35, "work_of_separation_J_per_m2": 1.46, "shortest_distance_across_A": 2.32, "interface_dipole_eV": 0.01, "alignment": "straddling (type I), with the lower conduction edge in RuAl₂ and the higher valence edge in RuAl₂"}, "standard_errors": {}, "definitions": {"valence_offset_eV": "The film's valence edge less the substrate's.", "conduction_offset_eV": "The film's conduction edge less the substrate's.", "work_of_separation_J_per_m2": "The energy to part the interface into two relaxed slabs, with the film still strained.", "shortest_distance_across_A": "The shortest distance between an atom of the substrate and one of the film.", "interface_dipole_eV": "How far joining raises the film's levels against the substrate's, from where a common vacuum level puts them."}, "search": ["the learned potential PET-MAD, with D3's dispersion, relaxed 32 placings, and has a work of separation of 1.52 J/m² for this one", "AgAlS₂ ends, before relaxing and in one cell of its face, in AgAlS, S at 0.4 Å, AgAlS at 2.1 Å, S at 2.4 Å", "RuAl₂ ends, before relaxing and in one cell of its face, in Ru₂Al₄, Ru₂Al₄ at 2.1 Å"], "other_endings": [], "bonding": "shortest distance across 2.32 Å (Al–S, the film's atom first); contacts within 1.17 times their covalent radii and 0.7 Å of both atoms' shortest: Al–S 4.8 per nm² at 2.32–2.56 Å, Ru–Al 2.4 per nm² at 2.42–2.73 Å, Al–Al 2.4 per nm² at 2.52–2.67 Å, Al–Ag 6.0 per nm² at 2.59–2.76 Å, Ru–S 3.6 per nm² at 2.66–2.73 Å, Ru–Ag 3.6 per nm² at 2.72–3.18 Å", "structure": {"cell_A": [[4.985, 6.348, 0.0], [-8.083, 6.348, 0.0], [0.0, 0.0, 53.76]], "symbols": "S Ag Al S S Ag Al S S Ag Al S S Ag Al S S Ag Al S S Ag Al S S Ag Al S S Ag Al S S Ag Al S S Ag Al S S Ag Al S S Ag Al S S Ag Al S S Ag Al S S Ag Al S S Ag Al S S Ag Al S S Ag Al S Ru Ru Al Al Al Al Ru Ru Al Al Al Al Ru Ru Al Al Al Al Ru Ru Al Al Al Al Ru Ru Al Al Al Al Ru Ru Al Al Al Al Ru Ru Al Al Al Al Ru Ru Al Al Al Al Ru Ru Al Al Al Al Ru Ru Al Al Al Al Ru Ru Al Al Al Al Ru Ru Al Al Al Al Ru Ru Al Al Al Al Ru Ru Al Al Al Al Ru Ru Al Al Al Al Ru Ru Al Al Al Al Ru Ru Al Al Al Al Ru Ru Al Al Al Al Ru Ru Al Al Al Al Ru Ru Al Al Al Al Ru Ru Al Al Al Al Ru Ru Al Al Al Al", "substrate_atoms": 72, "positions_from_the_learned_potential_A": [[-3.44, 10.18, 7.2], [-2.85, 12.34, 8.18], [-5.12, 9.35, 8.24], [-5.63, 7.22, 7.86], [1.52, 4.04, 9.58], [-1.02, 3.28, 9.5], [1.73, 6.29, 9.72], [-2.69, 7.07, 9.97], [-5.92, 6.97, 11.57], [-5.58, 9.49, 11.77], [-8.08, 6.35, 11.76], [-3.21, 10.44, 11.89], [-2.45, 7.28, 13.59], [1.72, 6.35, 13.77], [-2.32, 9.52, 13.77], [1.37, 3.83, 13.95], [-3.44, 10.18, 15.61], [0.0, 0.0, 15.79], [2.49, 3.17, 15.79], [-5.72, 7.28, 15.97], [1.59, 4.11, 17.63], [-0.77, 3.17, 17.81], [1.72, 6.35, 17.81], [-2.67, 7.0, 17.98], [-5.95, 7.01, 19.65], [2.48, 3.18, 19.79], [-3.1, 12.67, 19.8], [-3.22, 10.43, 20.02], [-2.34, 7.28, 21.74], [-4.63, 6.17, 21.62], [-0.7, 3.21, 21.86], [1.46, 3.83, 22.03], [-3.26, 10.15, 23.73], [-0.68, 0.62, 23.91], [-5.5, 9.28, 23.78], [-5.86, 7.01, 23.8], [-1.9, 3.83, 7.2], [-1.3, 5.99, 8.18], [-3.57, 3.0, 8.24], [0.91, 7.22, 7.86], [-5.01, 4.04, 9.58], [-2.57, 9.62, 9.5], [-4.81, 6.29, 9.72], [3.84, 7.07, 9.97], [0.61, 6.97, 11.57], [0.96, 9.49, 11.77], [-1.54, 6.35, 11.76], [-1.66, 4.1, 11.89], [-0.9, 0.93, 13.59], [-4.82, 6.35, 13.77], [-0.77, 3.17, 13.77], [-0.18, 10.18, 13.95], [-1.89, 3.83, 15.61], [-1.55, 6.35, 15.79], [0.94, 9.52, 15.79], [0.82, 7.28, 15.97], [-4.94, 4.11, 17.63], [-2.32, 9.52, 17.81], [-4.82, 6.35, 17.81], [3.87, 7.0, 17.98], [0.65, 6.97, 19.7], [-3.85, 3.09, 19.64], [-1.52, 6.38, 19.82], [-1.6, 4.15, 20.03], [-1.05, 1.0, 21.52], [1.6, 6.41, 22.09], [-2.21, 9.55, 21.82], [-0.03, 10.03, 21.9], [-1.88, 3.61, 23.75], [-2.93, 6.27, 24.06], [-4.35, 3.76, 24.06], [0.56, 6.65, 24.48], [-4.29, 4.96, 46.27], [-2.57, 11.3, 46.27], [-0.9, 9.3, 46.56], [-5.99, 6.99, 46.56], [-2.65, 6.86, 46.45], [-4.03, 9.26, 46.45], [-2.66, 8.8, 44.36], [-5.92, 8.81, 44.37], [-4.35, 6.74, 44.44], [-4.32, 10.94, 44.44], [-1.0, 10.91, 44.38], [-7.58, 6.69, 44.39], [-6.06, 6.35, 42.33], [-0.31, 9.51, 42.33], [-2.71, 10.62, 42.37], [-3.66, 5.25, 42.37], [-4.36, 8.44, 42.36], [-1.94, 7.38, 42.36], [-4.46, 10.23, 40.3], [-3.7, 7.05, 40.3], [-6.1, 8.16, 40.31], [-2.07, 9.13, 40.31], [-2.8, 12.34, 40.3], [-5.35, 4.93, 40.31], [-3.81, 4.59, 38.25], [-2.11, 10.93, 38.25], [-0.47, 8.87, 38.26], [-5.47, 6.66, 38.26], [-2.16, 6.7, 38.25], [-3.76, 8.82, 38.26], [-2.22, 8.47, 36.2], [-5.5, 8.46, 36.2], [-3.86, 6.4, 36.21], [-3.87, 10.54, 36.21], [-0.56, 10.58, 36.2], [-7.16, 6.35, 36.21], [-5.62, 6.01, 34.15], [0.13, 9.17, 34.15], [-2.27, 10.28, 34.16], [-3.23, 4.9, 34.16], [-3.96, 8.12, 34.15], [-1.52, 7.06, 34.16], [-4.03, 9.89, 32.1], [-3.26, 6.7, 32.1], [-5.66, 7.82, 32.11], [-1.63, 8.78, 32.11], [-2.37, 12.0, 32.1], [-4.92, 4.59, 32.11], [-3.38, 4.25, 30.06], [-1.67, 10.58, 30.06], [-0.02, 8.51, 30.06], [-5.05, 6.3, 30.08], [-1.74, 6.38, 30.05], [-3.36, 8.48, 30.07], [-1.84, 8.13, 28.04], [-5.1, 8.12, 28.02], [-3.47, 6.02, 28.04], [-3.36, 10.18, 28.0], [-0.15, 10.23, 28.01], [-6.71, 6.01, 28.01], [-5.12, 5.57, 25.92], [-3.44, 11.93, 26.2], [-1.78, 9.93, 25.8], [-6.88, 7.68, 25.86], [-3.69, 7.72, 26.06], [2.89, 3.69, 26.16], [-0.25, 1.79, 46.27], [1.47, 8.13, 46.27], [3.14, 6.13, 46.56], [-1.95, 3.81, 46.56], [1.39, 3.69, 46.45], [0.01, 6.08, 46.45], [1.38, 5.62, 44.36], [-1.88, 5.64, 44.37], [-0.31, 3.57, 44.44], [-0.28, 7.76, 44.44], [3.05, 7.74, 44.38], [-3.54, 3.52, 44.39], [-2.02, 3.18, 42.33], [3.74, 6.34, 42.33], [1.33, 7.45, 42.37], [0.38, 2.08, 42.37], [-0.32, 5.27, 42.36], [2.11, 4.2, 42.36], [-0.42, 7.06, 40.3], [0.34, 3.87, 40.3], [-2.06, 4.99, 40.31], [1.97, 5.95, 40.31], [1.24, 9.17, 40.3], [-1.31, 1.76, 40.31], [0.23, 1.42, 38.25], [1.93, 7.76, 38.25], [3.58, 5.69, 38.26], [-1.42, 3.49, 38.26], [1.88, 3.53, 38.25], [0.28, 5.64, 38.26], [1.82, 5.3, 36.2], [-1.46, 5.29, 36.2], [0.18, 3.23, 36.21], [0.17, 7.37, 36.21], [3.48, 7.41, 36.2], [-3.11, 3.18, 36.21], [-1.58, 2.83, 34.15], [4.17, 6.0, 34.15], [1.77, 7.11, 34.16], [0.82, 1.73, 34.16], [0.08, 4.94, 34.15], [2.52, 3.88, 34.16], [0.02, 6.72, 32.1], [0.78, 3.53, 32.1], [-1.62, 4.64, 32.11], [2.41, 5.61, 32.11], [1.67, 8.82, 32.1], [-0.88, 1.42, 32.11], [0.66, 1.08, 30.06], [2.37, 7.42, 30.08], [4.02, 5.34, 30.06], [-0.99, 3.14, 30.06], [2.29, 3.21, 30.06], [0.69, 5.32, 30.07], [2.2, 5.0, 28.04], [-1.05, 4.99, 27.96], [0.6, 2.88, 27.96], [0.62, 7.01, 27.98], [3.93, 7.09, 28.04], [-2.69, 2.79, 28.04], [-1.14, 2.52, 26.03], [0.53, 8.78, 26.08], [2.4, 6.76, 25.89], [-2.75, 4.49, 26.06], [0.4, 4.58, 25.93], [-1.22, 6.87, 26.01]], "relaxed_positions_A": [[-3.44, 10.18, 7.2], [-2.85, 12.34, 8.18], [-5.12, 9.35, 8.24], [-5.63, 7.22, 7.86], [1.52, 4.04, 9.58], [-1.02, 3.28, 9.5], [1.73, 6.29, 9.72], [-2.69, 7.07, 9.97], [-5.92, 6.97, 11.57], [-5.58, 9.49, 11.77], [-8.08, 6.35, 11.76], [-3.21, 10.44, 11.89], [-2.45, 7.28, 13.59], [1.72, 6.35, 13.77], [-2.32, 9.52, 13.77], [1.37, 3.83, 13.95], [-3.44, 10.18, 15.61], [0.0, 0.0, 15.79], [2.49, 3.17, 15.79], [-5.72, 7.28, 15.97], [1.59, 4.11, 17.63], [-0.77, 3.17, 17.81], [1.72, 6.35, 17.81], [-2.67, 7.0, 17.98], [-5.95, 7.04, 19.62], [2.5, 3.21, 19.83], [-3.1, 12.69, 19.82], [-3.2, 10.46, 20.01], [-2.37, 7.33, 21.7], [-4.63, 6.16, 21.57], [-0.72, 3.23, 21.87], [1.44, 3.84, 22.06], [-3.31, 10.25, 23.73], [-0.7, 0.65, 23.96], [-5.47, 9.26, 23.77], [-5.75, 7.0, 23.8], [-1.9, 3.83, 7.2], [-1.3, 5.99, 8.18], [-3.57, 3.0, 8.24], [0.91, 7.22, 7.86], [-5.01, 4.04, 9.58], [-2.57, 9.62, 9.5], [-4.81, 6.29, 9.72], [3.84, 7.07, 9.97], [0.61, 6.97, 11.57], [0.96, 9.49, 11.77], [-1.54, 6.35, 11.76], [-1.66, 4.1, 11.89], [-0.9, 0.93, 13.59], [-4.82, 6.35, 13.77], [-0.77, 3.17, 13.77], [-0.18, 10.18, 13.95], [-1.89, 3.83, 15.61], [-1.55, 6.35, 15.79], [0.94, 9.52, 15.79], [0.82, 7.28, 15.97], [-4.94, 4.11, 17.63], [-2.32, 9.52, 17.81], [-4.82, 6.35, 17.81], [3.87, 7.0, 17.98], [0.65, 6.98, 19.69], [-3.88, 3.12, 19.7], [-1.52, 6.4, 19.83], [-1.61, 4.17, 20.02], [-1.03, 1.01, 21.55], [1.62, 6.42, 22.09], [-2.23, 9.61, 21.86], [-0.04, 10.05, 21.96], [-1.92, 3.62, 23.75], [-2.79, 6.28, 24.04], [-4.37, 3.72, 24.12], [0.61, 6.65, 24.48], [-4.32, 4.95, 46.3], [-2.6, 11.29, 46.3], [-0.93, 9.29, 46.59], [-6.02, 6.97, 46.59], [-2.67, 6.85, 46.48], [-4.06, 9.24, 46.48], [-2.69, 8.78, 44.39], [-5.94, 8.8, 44.39], [-4.38, 6.73, 44.47], [-4.35, 10.92, 44.47], [-1.02, 10.9, 44.41], [-7.6, 6.68, 44.41], [-6.08, 6.34, 42.36], [-0.33, 9.5, 42.36], [-2.74, 10.61, 42.4], [-3.69, 5.24, 42.4], [-4.39, 8.43, 42.39], [-1.96, 7.36, 42.39], [-4.49, 10.22, 40.33], [-3.72, 7.03, 40.33], [-6.13, 8.15, 40.34], [-2.1, 9.11, 40.34], [-2.83, 12.33, 40.33], [-5.38, 4.92, 40.33], [-3.84, 4.58, 38.28], [-2.13, 10.92, 38.28], [-0.49, 8.85, 38.29], [-5.49, 6.65, 38.29], [-2.18, 6.69, 38.28], [-3.79, 8.8, 38.28], [-2.25, 8.46, 36.23], [-5.53, 8.45, 36.23], [-3.89, 6.39, 36.24], [-3.9, 10.53, 36.24], [-0.59, 10.57, 36.23], [-7.18, 6.34, 36.23], [-5.64, 5.99, 34.18], [0.11, 9.16, 34.18], [-2.29, 10.27, 34.19], [-3.25, 4.89, 34.19], [-3.99, 8.1, 34.18], [-1.55, 7.04, 34.18], [-4.05, 9.88, 32.13], [-3.29, 6.69, 32.13], [-5.69, 7.8, 32.14], [-1.66, 8.77, 32.14], [-2.39, 11.98, 32.13], [-4.94, 4.58, 32.13], [-3.4, 4.24, 30.09], [-1.69, 10.56, 30.09], [-0.04, 8.49, 30.09], [-5.08, 6.29, 30.11], [-1.75, 6.36, 30.1], [-3.38, 8.46, 30.1], [-1.83, 8.09, 28.11], [-5.11, 8.1, 28.03], [-3.48, 6.02, 28.09], [-3.38, 10.13, 28.02], [-0.16, 10.21, 28.05], [-6.74, 5.97, 28.04], [-5.17, 5.52, 26.01], [-3.42, 11.84, 26.19], [-1.75, 9.86, 25.87], [-6.9, 7.59, 25.86], [-3.7, 7.62, 26.05], [2.86, 3.63, 26.17], [-0.28, 1.77, 46.3], [1.44, 8.11, 46.3], [3.11, 6.11, 46.59], [-1.98, 3.8, 46.59], [1.37, 3.68, 46.48], [-0.02, 6.07, 46.48], [1.35, 5.61, 44.39], [-1.9, 5.62, 44.39], [-0.33, 3.56, 44.47], [-0.31, 7.75, 44.47], [3.02, 7.72, 44.41], [-3.56, 3.5, 44.41], [-2.04, 3.16, 42.36], [3.71, 6.33, 42.36], [1.3, 7.44, 42.4], [0.35, 2.07, 42.4], [-0.35, 5.25, 42.39], [2.08, 4.19, 42.39], [-0.45, 7.05, 40.33], [0.32, 3.86, 40.33], [-2.08, 4.97, 40.34], [1.94, 5.94, 40.34], [1.21, 9.15, 40.33], [-1.34, 1.75, 40.33], [0.2, 1.4, 38.28], [1.91, 7.74, 38.28], [3.55, 5.68, 38.29], [-1.45, 3.47, 38.29], [1.86, 3.51, 38.28], [0.25, 5.63, 38.28], [1.79, 5.29, 36.23], [-1.49, 5.28, 36.23], [0.16, 3.21, 36.24], [0.14, 7.35, 36.24], [3.45, 7.39, 36.23], [-3.14, 3.16, 36.23], [-1.6, 2.82, 34.18], [4.15, 5.98, 34.18], [1.75, 7.1, 34.19], [0.79, 1.71, 34.19], [0.06, 4.93, 34.18], [2.49, 3.87, 34.18], [-0.01, 6.7, 32.13], [0.75, 3.52, 32.13], [-1.65, 4.63, 32.14], [2.38, 5.59, 32.14], [1.65, 8.81, 32.13], [-0.9, 1.4, 32.13], [0.64, 1.06, 30.08], [2.36, 7.4, 30.1], [3.99, 5.32, 30.08], [-0.99, 3.13, 30.08], [2.26, 3.18, 30.08], [0.67, 5.31, 30.1], [2.18, 4.95, 28.06], [-1.06, 4.98, 28.0], [0.59, 2.84, 27.96], [0.62, 6.98, 28.02], [3.93, 7.06, 28.06], [-2.7, 2.78, 28.07], [-1.15, 2.52, 26.06], [0.58, 8.74, 26.14], [2.41, 6.72, 25.95], [-2.77, 4.52, 26.1], [0.38, 4.59, 25.97], [-1.21, 6.93, 26.01]], "largest_force_eV_per_A": 0.041}, "notes_on_the_results": {"known_limit": "The crystals have begun to react or mix, which the values include, where atoms have lost at least half of their shortest bonds to their own crystal and are bonded to the other: 1 S of AgAlS₂ (from Ag to Al). Our DFT code often warns that a k-mesh, which is shifted off Γ, lacks the crystal's symmetry. For 107 bulk crystals with that warning, the HSE06 gaps were within 0.1 eV of VASP's. Its effect on the slabs is untested.", "warnings": ["Alone, the slab of RuAl₂ has states deep in its gap, as a face that isn't fully reconstructed does. Its bare levels, the dipole and the work may therefore be far from a real surface's.", "The joined cell has next to no gap in r²SCAN, so the offsets depend on how the states there are filled.", "The joined cell has rearranged, moving an atom of Ag in AgAlS₂ by 1.3 Å, and another search could end elsewhere."]}, "run_times": ["structure search with the learned potential PET-MAD and D3 (204 atoms): 432 s on 16 vCPUs (AMD EPYC).", "r²SCAN+rVV10 potentials and edges of a bulk crystal in our DFT code, 2 runs (6 to 8 atoms): 5 to 6 s each on 16 vCPUs (AMD EPYC).", "HSE06 band edges of a bulk crystal in our DFT code, 2 runs (6 to 8 atoms): 9 to 12 s each on 16 vCPUs (AMD EPYC, Intel Xeon).", "r²SCAN+rVV10 relaxation of a slab in our DFT code, 3 runs (72 to 204 atoms): 45 to 439 s each on 16 vCPUs (AMD EPYC, Intel Xeon).", "r²SCAN+rVV10 single point of a slab in our DFT code, 3 runs (72 to 204 atoms): 39 to 776 s each on 16 vCPUs (Intel Xeon)."]}